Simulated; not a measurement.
{"material": "Pmc2₁ AlInN₂(100) [wurtzite (11-20)] on Cmce P(010)", "family": "junctions of semiconductors and insulators", "design": {"substrate": "P", "film": "AlInN2", "fit": 1}, "method": "One abrupt interface between two stoichiometric slabs in vacuum, at 0 K, with the film strained to the substrate. Indices are on the axes of each space group's standard setting. Each crystal was relaxed beforehand in r²SCAN+rVV10 in VASP. The learned potential PET-MAD ranked its faces and endings, and with D3 chose the arrangement, and but for magnetic metals and some other magnets set the film's thinning and inner displacements and each slab's far face, which DFT holds as they are. r²SCAN+rVV10 in our DFT code (PAW, 480 eV, dipole correction) relaxed up to 6 Å on each side of the interface, and the same atoms of each slab alone, for up to three pairs of endings. The values are those of the pair with the highest work of separation less the cost of its two cuts, which is the potential's less what the bare slabs gain in DFT. Band edges are those of the unstrained bulk crystals in HSE06, plus any spin–orbit shift from r²SCAN in VASP, lined up by the atoms' potentials in each slab's middle, and followed to the interface along any field there.", "check_against_measurements": {"summary": "The valence offsets were compared with published measurements on 103 pairs, whatever face was measured, and the conduction offsets on 40, many of them derived from measured gaps. They were 0.91 and 0.93 eV off (root mean square). Half of the valence offsets were within 0.38 eV, but 19 missed by over 1 eV, and the worst by 3.9 eV. Sorted afterwards, those with a face that is said to be made neutral by a partly filled plane, or with a warning of a field, did no better than predicting no change, and those with a gap of over 6 eV were about 1.2 eV off. The work and the dipole are unchecked. About a fifth of the library was added after this comparison: most of its magnets, ordered alloys and semimetals, every crystal of over 24 atoms, and those with Pr, Nd or a noble gas.", "properties": {"valence offset": {"bar": "missed, with a mean error in a change of 0.92 eV, against a bar of 0.35 and 1.76 for predicting no change", "least_change_taken_as_resolved": "0.95 eV"}, "conduction offset": {"bar": "missed, with a mean error in a change of 0.70 eV, against a bar of 0.35 and 1.42 for predicting no change", "least_change_taken_as_resolved": "0.95 eV"}}}, "known_limit": "Our DFT code often warns that a k-mesh, which is shifted off Γ, lacks the crystal's symmetry. For 107 bulk crystals with that warning, the HSE06 gaps were within 0.1 eV of VASP's. Its effect on the slabs is untested.", "warnings": ["Under this face, AlInN₂'s ordered cell has planes with unlike shares of In and Al, where a random alloy's are alike. So its bare levels and the values belong to this ordering and ending, and needn't be the alloy's.", "AlInN₂ is a small ordered cell, which stands for a crystal whose mixed atoms are usually disordered. Its gap and band edges may differ from a random one's by a few tenths of an eV.", "Nothing tests how far the two crystals would react in time, or whether this interface could be grown. Other faces, endings or oxygen contents can give very different values."], "caution": "Some of these results are doubtful; see the notes after them.", "substrate": {"formula": "P", "space_group": "Cmce", "lattice_lengths_A": [3.287, 10.659, 4.484], "face": "(010)", "cells_in_the_ending": 1, "outer_planes_before_relaxing": "P₂, P₂ at 2.1 Å", "hse06_gap_eV": 0.39, "r2scan_rvv10_gap_without_spin_orbit_coupling_eV": 0.01, "spin_orbit_coupling_included": false, "bare_ionisation_energy_eV": 4.66, "bare_electron_affinity_eV": 4.26}, "film": {"formula": "AlInN2", "space_group": "Pmc2_1", "lattice_lengths_A": [3.288, 5.762, 5.368], "face": "(100)", "cells_in_the_ending": 1, "outer_planes_before_relaxing": "In₂N₂, Al₂N₂ at 1.6 Å", "on_the_relaxed_bare_face": "each element's outermost atom lies at a depth of 0.0 Å for N, 0.0 Å for In and 1.6 Å for Al", "note": "The lattice lengths are the unstrained crystal's, and the bare levels the strained film's.", "hse06_gap_eV": 2.51, "r2scan_rvv10_gap_without_spin_orbit_coupling_eV": 1.75, "spin_orbit_coupling_included": true, "bare_ionisation_energy_eV": 5.55, "bare_electron_affinity_eV": 3.03}, "fit": "3 cells of AlInN₂(100) on 6 of P(010), with [010] along [10-1], in 88.4 Å² and 264 atoms; the film is strained by −0.3% and −4.4% in the plane and +2.1% along its normal", "values": {"valence_offset_eV": -1.29, "conduction_offset_eV": 0.83, "work_of_separation_J_per_m2": 0.73, "shortest_distance_across_A": 1.65, "interface_dipole_eV": -0.4, "alignment": "straddling (type I), with the lower conduction edge in P and the higher valence edge in P"}, "standard_errors": {}, "definitions": {"valence_offset_eV": "The film's valence edge less the substrate's.", "conduction_offset_eV": "The film's conduction edge less the substrate's.", "work_of_separation_J_per_m2": "The energy to part the interface into two relaxed slabs, with the film still strained.", "shortest_distance_across_A": "The shortest distance between an atom of the substrate and one of the film.", "interface_dipole_eV": "How far joining raises the film's levels against the substrate's, from where a common vacuum level puts them."}, "search": ["the learned potential PET-MAD, with D3's dispersion, relaxed 32 placings of 2 pairs of endings, and has a work of separation of 0.73 J/m² for this one", "P ends, before relaxing and in one cell of its face, in P₂, P₂ at 2.1 Å", "AlInN₂ ends, before relaxing and in one cell of its face, in In₂N₂, Al₂N₂ at 1.6 Å", "AlInN₂'s indices are on its ordered cell's axes, and its (100) is the (11-20) face of its parent wurtzite"], "other_endings": ["in the same DFT with AlInN₂ ending in Al₂N₂, In₂N₂ at 1.6 Å, which ranks 0.33 J/m² behind: valence offset −2.45 eV, conduction offset −0.33 eV, dipole −0.31 eV and work of separation 0.41 J/m², with a bare ionisation energy of 6.80 eV for AlInN₂ and N–P nearest across (its joined cell's furthest atom, of P, moved 0.66 Å; less sure, for charge in r²SCAN's own bands)"], "bonding": "shortest distance across 1.65 Å (N–P, the film's atom first); contacts within 1.17 times their covalent radii and 0.7 Å of both atoms' shortest: N–P 1.1 per nm² at 1.65 Å, In–P 5.7 per nm² at 2.69–2.87 Å", "structure": {"cell_A": [[3.287, 4.484, 0.0], [-13.149, 8.967, 0.0], [0.0, 0.0, 57.6]], "symbols": "P P P P P P P P P P P P P P P P P P P P P P P P P P P P P P P P P P P P P P P P P P P P P P P P P P P P P P P P P P P P P P P P P P P P P P P P P P P P P P P P P P P P P P P P P P P P P P P P P P P P P P P P P P P P P P P P P P P P P P P P Al Al N N In In N N Al Al N N In In N N Al Al N N In In N N Al Al N N In In N N Al Al N N In In N N Al Al N N In In N N Al Al N N In In N N Al Al N N In In N N Al Al N N In In N N Al Al N N In In N N Al Al N N In In N N Al Al N N In In N N Al Al N N In In N N Al Al N N In In N N Al Al N N In In N N Al Al N N In In N N Al Al N N In In N N Al Al N N In In N N", "substrate_atoms": 120, "positions_from_the_learned_potential_A": [[-8.23, 10.86, 6.51], [-9.87, 9.4, 6.5], [-8.23, 11.64, 8.6], [-9.87, 13.1, 8.59], [-9.86, 10.82, 11.81], [-8.22, 9.35, 11.81], [-9.86, 11.6, 13.92], [-11.5, 8.58, 13.92], [-8.22, 10.82, 17.14], [-9.86, 9.35, 17.14], [-8.22, 11.6, 19.25], [-9.86, 13.06, 19.25], [-9.86, 10.82, 22.47], [-8.22, 9.35, 22.47], [-9.86, 11.6, 24.58], [-11.5, 8.58, 24.58], [-8.19, 10.94, 27.81], [-9.74, 9.36, 28.06], [-8.14, 11.62, 29.97], [-9.89, 13.01, 29.95], [-4.94, 6.38, 6.51], [-6.58, 4.92, 6.5], [-4.94, 7.16, 8.6], [-6.58, 8.62, 8.59], [-6.57, 6.34, 11.81], [-4.93, 4.87, 11.81], [-6.57, 7.11, 13.92], [-4.93, 8.58, 13.92], [-4.93, 6.34, 17.14], [-6.57, 4.87, 17.14], [-4.93, 7.11, 19.25], [-6.57, 8.58, 19.25], [-6.57, 6.34, 22.47], [-4.93, 4.87, 22.47], [-6.57, 7.11, 24.58], [-4.93, 8.58, 24.58], [-4.95, 6.54, 27.72], [-6.59, 5.05, 27.69], [-4.87, 7.37, 29.82], [-6.52, 8.82, 29.93], [-8.23, 6.38, 6.51], [-6.58, 9.4, 6.5], [-8.23, 7.16, 8.6], [-9.87, 8.62, 8.59], [-6.57, 10.82, 11.81], [-4.93, 9.35, 11.81], [-9.86, 7.11, 13.92], [-8.22, 8.58, 13.92], [-8.22, 6.34, 17.14], [-6.57, 9.35, 17.14], [-8.22, 7.11, 19.25], [-9.86, 8.58, 19.25], [-6.57, 10.82, 22.47], [-4.93, 9.35, 22.47], [-9.86, 7.11, 24.58], [-8.22, 8.58, 24.58], [-8.23, 6.48, 27.93], [-6.53, 9.51, 27.78], [-7.97, 7.49, 31.08], [-9.86, 8.72, 30.23], [-1.65, 6.38, 6.51], [-3.3, 4.92, 6.5], [-1.65, 7.16, 8.6], [-3.3, 8.62, 8.59], [-3.29, 6.34, 11.81], [-1.64, 4.87, 11.81], [-3.29, 7.11, 13.92], [-4.93, 4.1, 13.92], [-1.64, 6.34, 17.14], [-3.29, 4.87, 17.14], [-1.64, 7.11, 19.25], [-3.29, 8.58, 19.25], [-3.29, 6.34, 22.47], [-1.64, 4.87, 22.47], [-3.29, 7.11, 24.58], [-4.93, 4.1, 24.58], [-1.6, 6.52, 27.74], [-3.27, 5.09, 27.64], [-1.58, 7.38, 29.84], [-3.22, 8.87, 29.82], [-11.51, 10.86, 6.51], [-0.01, 0.44, 6.5], [1.64, 2.67, 8.6], [-0.01, 4.14, 8.59], [-0.0, 1.85, 11.81], [-11.5, 9.35, 11.81], [0.0, 2.63, 13.92], [1.64, 4.1, 13.92], [-11.5, 10.82, 17.14], [-0.0, 0.39, 17.14], [1.64, 2.63, 19.25], [0.0, 4.1, 19.25], [-0.0, 1.85, 22.47], [-11.5, 9.35, 22.47], [0.0, 2.63, 24.58], [1.64, 4.1, 24.58], [-11.43, 10.76, 27.7], [0.01, 0.38, 27.84], [1.58, 2.6, 29.74], [0.05, 4.2, 29.69], [-1.65, 1.89, 6.51], [-0.01, 4.92, 6.5], [-1.65, 2.67, 8.6], [-3.3, 4.14, 8.59], [-0.0, 6.34, 11.81], [1.64, 4.87, 11.81], [-3.29, 2.63, 13.92], [-1.64, 4.1, 13.92], [-1.64, 1.85, 17.14], [-0.0, 4.87, 17.14], [-1.64, 2.63, 19.25], [-3.29, 4.1, 19.25], [-0.0, 6.34, 22.47], [1.64, 4.87, 22.47], [-3.29, 2.63, 24.58], [-1.64, 4.1, 24.58], [-1.57, 1.91, 27.75], [0.02, 5.01, 27.62], [-1.64, 2.83, 29.83], [-3.22, 4.35, 29.73], [0.3, 1.68, 50.77], [-11.48, 8.02, 50.76], [-1.1, 2.74, 51.08], [-12.98, 8.9, 51.1], [-9.91, 10.01, 49.42], [2.19, 4.07, 49.43], [1.37, 2.14, 49.31], [0.48, 5.38, 49.3], [0.47, 1.8, 47.65], [-8.25, 12.32, 47.65], [-1.14, 2.76, 47.69], [-13.04, 8.94, 47.7], [-9.94, 9.99, 46.0], [2.17, 4.13, 46.0], [1.36, 2.16, 46.0], [0.44, 5.41, 46.0], [0.48, 1.81, 44.32], [-8.27, 12.31, 44.32], [-1.15, 2.73, 44.32], [-13.04, 8.96, 44.32], [-9.94, 9.99, 42.64], [2.17, 4.13, 42.64], [1.36, 2.16, 42.64], [0.44, 5.41, 42.64], [0.48, 1.81, 40.97], [-8.27, 12.31, 40.96], [-1.15, 2.73, 40.96], [-13.04, 8.96, 40.97], [-9.94, 9.99, 39.29], [2.17, 4.13, 39.29], [1.36, 2.16, 39.29], [0.44, 5.41, 39.29], [0.48, 1.81, 37.61], [-8.27, 12.31, 37.61], [-1.15, 2.73, 37.61], [-13.04, 8.96, 37.61], [-9.94, 9.97, 35.9], [2.22, 4.1, 35.9], [1.37, 2.15, 35.97], [0.47, 5.36, 36.0], [0.51, 1.84, 34.29], [-8.25, 12.27, 34.24], [-1.16, 2.71, 34.28], [-12.99, 8.98, 34.2], [-10.05, 10.11, 32.55], [2.05, 4.29, 32.6], [1.39, 2.31, 32.75], [0.28, 5.43, 32.75], [-4.09, 4.67, 50.77], [-2.71, 2.04, 50.76], [-5.48, 5.73, 51.08], [-4.22, 2.92, 51.1], [-1.14, 4.03, 49.42], [-2.19, 7.06, 49.43], [-3.01, 5.13, 49.31], [-3.91, 8.37, 49.3], [-3.92, 4.78, 47.65], [0.51, 6.34, 47.65], [-5.52, 5.75, 47.69], [-4.28, 2.96, 47.7], [-1.18, 4.01, 46.0], [-2.21, 7.12, 46.0], [-3.03, 5.14, 46.0], [-3.94, 8.4, 46.0], [-3.91, 4.8, 44.32], [0.49, 6.33, 44.32], [-5.53, 5.72, 44.32], [-4.27, 2.98, 44.32], [-1.18, 4.01, 42.64], [-2.21, 7.12, 42.64], [-3.03, 5.14, 42.64], [-3.94, 8.4, 42.64], [-3.91, 4.8, 40.97], [0.49, 6.33, 40.96], [-5.53, 5.72, 40.96], [-4.27, 2.98, 40.97], [-1.18, 4.01, 39.29], [-2.21, 7.12, 39.29], [-3.03, 5.14, 39.29], [-3.94, 8.4, 39.29], [-3.91, 4.8, 37.61], [0.49, 6.33, 37.61], [-5.53, 5.72, 37.61], [-4.27, 2.98, 37.61], [-1.16, 4.02, 35.95], [-2.24, 7.14, 35.95], [-2.99, 5.17, 36.01], [-3.96, 8.41, 35.94], [-3.86, 4.79, 34.4], [0.49, 6.3, 34.37], [-5.51, 5.71, 34.25], [-4.2, 3.0, 34.36], [-1.26, 3.98, 32.61], [-1.91, 7.05, 32.57], [-3.02, 5.23, 32.77], [-3.7, 8.25, 32.66], [-8.47, 7.66, 50.77], [-7.09, 5.03, 50.76], [-9.86, 8.72, 51.08], [-8.6, 5.91, 51.1], [-5.53, 7.02, 49.42], [-6.58, 10.05, 49.43], [-7.4, 8.12, 49.31], [-8.29, 11.36, 49.3], [-8.3, 7.77, 47.65], [-3.87, 9.33, 47.65], [-9.91, 8.74, 47.69], [-8.66, 5.95, 47.7], [-5.56, 7.0, 46.0], [-6.59, 10.11, 46.0], [-7.41, 8.13, 46.0], [-8.33, 11.39, 46.0], [-8.29, 7.79, 44.32], [-3.89, 9.32, 44.32], [-9.92, 8.71, 44.32], [-8.65, 5.97, 44.32], [-5.56, 7.0, 42.64], [-6.59, 10.11, 42.64], [-7.41, 8.13, 42.64], [-8.33, 11.39, 42.64], [-8.29, 7.79, 40.97], [-3.89, 9.32, 40.96], [-9.92, 8.71, 40.96], [-8.65, 5.97, 40.97], [-5.56, 7.0, 39.29], [-6.59, 10.11, 39.29], [-7.41, 8.13, 39.29], [-8.33, 11.39, 39.29], [-8.29, 7.79, 37.61], [-3.89, 9.32, 37.61], [-9.92, 8.71, 37.61], [-8.65, 5.97, 37.61], [-5.58, 7.01, 35.91], [-6.58, 10.09, 35.89], [-7.44, 8.13, 35.89], [-8.32, 11.38, 35.94], [-8.32, 7.73, 34.24], [-3.84, 9.26, 34.21], [-9.91, 8.71, 34.18], [-8.63, 5.9, 34.15], [-4.91, 6.57, 32.43], [-6.56, 10.05, 32.43], [-7.45, 8.05, 32.53], [-8.27, 11.23, 32.7]], "relaxed_positions_A": [[-8.23, 10.86, 6.51], [-9.87, 9.4, 6.5], [-8.23, 11.64, 8.6], [-9.87, 13.1, 8.59], [-9.86, 10.82, 11.81], [-8.22, 9.35, 11.81], [-9.86, 11.6, 13.92], [-11.5, 8.58, 13.92], [-8.22, 10.82, 17.14], [-9.86, 9.35, 17.14], [-8.22, 11.6, 19.25], [-9.86, 13.06, 19.25], [-9.86, 10.82, 22.47], [-8.22, 9.35, 22.47], [-9.86, 11.6, 24.58], [-11.5, 8.58, 24.58], [-8.21, 10.95, 27.82], [-9.77, 9.4, 28.05], [-8.16, 11.62, 30.03], [-9.92, 12.99, 29.98], [-4.94, 6.38, 6.51], [-6.58, 4.92, 6.5], [-4.94, 7.16, 8.6], [-6.58, 8.62, 8.59], [-6.57, 6.34, 11.81], [-4.93, 4.87, 11.81], [-6.57, 7.11, 13.92], [-4.93, 8.58, 13.92], [-4.93, 6.34, 17.14], [-6.57, 4.87, 17.14], [-4.93, 7.11, 19.25], [-6.57, 8.58, 19.25], [-6.57, 6.34, 22.47], [-4.93, 4.87, 22.47], [-6.57, 7.11, 24.58], [-4.93, 8.58, 24.58], [-4.99, 6.48, 27.71], [-6.63, 4.99, 27.64], [-4.92, 7.34, 29.83], [-6.56, 8.8, 29.93], [-8.23, 6.38, 6.51], [-6.58, 9.4, 6.5], [-8.23, 7.16, 8.6], [-9.87, 8.62, 8.59], [-6.57, 10.82, 11.81], [-4.93, 9.35, 11.81], [-9.86, 7.11, 13.92], [-8.22, 8.58, 13.92], [-8.22, 6.34, 17.14], [-6.57, 9.35, 17.14], [-8.22, 7.11, 19.25], [-9.86, 8.58, 19.25], [-6.57, 10.82, 22.47], [-4.93, 9.35, 22.47], [-9.86, 7.11, 24.58], [-8.22, 8.58, 24.58], [-8.27, 6.39, 28.02], [-6.59, 9.45, 27.76], [-7.99, 7.49, 31.17], [-9.86, 8.72, 30.25], [-1.65, 6.38, 6.51], [-3.3, 4.92, 6.5], [-1.65, 7.16, 8.6], [-3.3, 8.62, 8.59], [-3.29, 6.34, 11.81], [-1.64, 4.87, 11.81], [-3.29, 7.11, 13.92], [-4.93, 4.1, 13.92], [-1.64, 6.34, 17.14], [-3.29, 4.87, 17.14], [-1.64, 7.11, 19.25], [-3.29, 8.58, 19.25], [-3.29, 6.34, 22.47], [-1.64, 4.87, 22.47], [-3.29, 7.11, 24.58], [-4.93, 4.1, 24.58], [-1.62, 6.48, 27.74], [-3.3, 5.05, 27.64], [-1.61, 7.34, 29.84], [-3.27, 8.83, 29.77], [-11.51, 10.86, 6.51], [-0.01, 0.44, 6.5], [1.64, 2.67, 8.6], [-0.01, 4.14, 8.59], [0.0, 1.85, 11.81], [-11.5, 9.35, 11.81], [0.0, 2.63, 13.92], [1.64, 4.1, 13.92], [-11.5, 10.82, 17.14], [0.0, 0.39, 17.14], [1.64, 2.63, 19.25], [0.0, 4.1, 19.25], [0.0, 1.85, 22.47], [-11.5, 9.35, 22.47], [0.0, 2.63, 24.58], [1.64, 4.1, 24.58], [-11.48, 10.77, 27.74], [-0.01, 0.36, 27.86], [1.54, 2.58, 29.81], [0.0, 4.17, 29.73], [-1.65, 1.89, 6.51], [-0.01, 4.92, 6.5], [-1.65, 2.67, 8.6], [-3.3, 4.14, 8.59], [0.0, 6.34, 11.81], [1.64, 4.87, 11.81], [-3.29, 2.63, 13.92], [-1.64, 4.1, 13.92], [-1.64, 1.85, 17.14], [0.0, 4.87, 17.14], [-1.64, 2.63, 19.25], [-3.29, 4.1, 19.25], [0.0, 6.34, 22.47], [1.64, 4.87, 22.47], [-3.29, 2.63, 24.58], [-1.64, 4.1, 24.58], [-1.61, 1.88, 27.75], [-0.01, 4.95, 27.65], [-1.67, 2.76, 29.83], [-3.25, 4.3, 29.75], [0.31, 1.7, 50.81], [-11.46, 8.04, 50.8], [-1.08, 2.76, 51.12], [-12.96, 8.92, 51.14], [-9.89, 10.03, 49.46], [2.21, 4.1, 49.47], [1.39, 2.16, 49.35], [0.5, 5.4, 49.34], [0.49, 1.82, 47.68], [-8.23, 12.34, 47.68], [-1.12, 2.79, 47.73], [-13.02, 8.97, 47.73], [-9.92, 10.02, 46.04], [2.19, 4.15, 46.04], [1.37, 2.18, 46.04], [0.46, 5.43, 46.04], [0.5, 1.83, 44.36], [-8.25, 12.33, 44.36], [-1.13, 2.76, 44.36], [-13.02, 8.99, 44.36], [-9.92, 10.02, 42.68], [2.19, 4.15, 42.68], [1.37, 2.18, 42.68], [0.46, 5.43, 42.68], [0.5, 1.83, 41.0], [-8.25, 12.33, 41.0], [-1.13, 2.76, 41.0], [-13.02, 8.99, 41.0], [-9.92, 10.02, 39.32], [2.19, 4.15, 39.32], [1.37, 2.18, 39.32], [0.46, 5.43, 39.32], [0.5, 1.83, 37.64], [-8.25, 12.33, 37.64], [-1.13, 2.76, 37.64], [-13.02, 8.99, 37.64], [-9.93, 9.99, 35.92], [2.24, 4.14, 35.93], [1.38, 2.18, 36.0], [0.48, 5.4, 36.02], [0.53, 1.86, 34.31], [-8.23, 12.28, 34.25], [-1.14, 2.73, 34.29], [-12.96, 9.0, 34.22], [-10.02, 10.09, 32.56], [2.11, 4.3, 32.61], [1.44, 2.32, 32.76], [0.34, 5.43, 32.76], [-4.07, 4.69, 50.81], [-2.69, 2.06, 50.8], [-5.46, 5.75, 51.12], [-4.2, 2.94, 51.14], [-1.12, 4.06, 49.46], [-2.17, 7.09, 49.47], [-3.0, 5.15, 49.35], [-3.89, 8.39, 49.34], [-3.9, 4.81, 47.68], [0.53, 6.36, 47.68], [-5.5, 5.78, 47.73], [-4.26, 2.99, 47.73], [-1.16, 4.04, 46.04], [-2.19, 7.14, 46.04], [-3.01, 5.17, 46.04], [-3.92, 8.42, 46.04], [-3.89, 4.82, 44.36], [0.51, 6.36, 44.36], [-5.52, 5.75, 44.36], [-4.25, 3.01, 44.36], [-1.16, 4.04, 42.68], [-2.19, 7.14, 42.68], [-3.01, 5.17, 42.68], [-3.92, 8.42, 42.68], [-3.89, 4.82, 41.0], [0.51, 6.36, 41.0], [-5.52, 5.75, 41.0], [-4.25, 3.01, 41.0], [-1.16, 4.04, 39.32], [-2.19, 7.14, 39.32], [-3.01, 5.17, 39.32], [-3.92, 8.42, 39.32], [-3.89, 4.82, 37.64], [0.51, 6.36, 37.64], [-5.52, 5.75, 37.64], [-4.25, 3.01, 37.64], [-1.15, 4.04, 35.97], [-2.21, 7.16, 35.97], [-2.98, 5.19, 36.03], [-3.94, 8.43, 35.98], [-3.84, 4.82, 34.4], [0.52, 6.33, 34.38], [-5.49, 5.74, 34.28], [-4.19, 3.02, 34.36], [-1.23, 4.04, 32.64], [-1.94, 7.11, 32.58], [-3.01, 5.26, 32.78], [-3.72, 8.32, 32.69], [-8.45, 7.68, 50.81], [-7.08, 5.05, 50.8], [-9.84, 8.74, 51.12], [-8.58, 5.93, 51.14], [-5.51, 7.04, 49.46], [-6.56, 10.08, 49.47], [-7.38, 8.14, 49.35], [-8.27, 11.38, 49.34], [-8.28, 7.8, 47.68], [-3.85, 9.35, 47.68], [-9.89, 8.77, 47.73], [-8.64, 5.98, 47.73], [-5.54, 7.03, 46.04], [-6.57, 10.13, 46.04], [-7.39, 8.16, 46.04], [-8.31, 11.41, 46.04], [-8.27, 7.81, 44.36], [-3.87, 9.35, 44.36], [-9.9, 8.74, 44.36], [-8.63, 6.0, 44.36], [-5.54, 7.03, 42.68], [-6.57, 10.13, 42.68], [-7.39, 8.16, 42.68], [-8.31, 11.41, 42.68], [-8.27, 7.81, 41.0], [-3.87, 9.35, 41.0], [-9.9, 8.74, 41.0], [-8.63, 6.0, 41.0], [-5.54, 7.03, 39.32], [-6.57, 10.13, 39.32], [-7.39, 8.16, 39.32], [-8.31, 11.41, 39.32], [-8.27, 7.81, 37.64], [-3.87, 9.35, 37.64], [-9.9, 8.74, 37.64], [-8.63, 6.0, 37.64], [-5.56, 7.04, 35.95], [-6.57, 10.13, 35.93], [-7.42, 8.15, 35.94], [-8.31, 11.41, 35.97], [-8.29, 7.75, 34.29], [-3.82, 9.29, 34.26], [-9.88, 8.71, 34.21], [-8.62, 5.92, 34.2], [-4.97, 6.66, 32.47], [-6.5, 10.08, 32.45], [-7.38, 8.05, 32.6], [-8.24, 11.23, 32.71]], "largest_force_eV_per_A": 0.038}, "notes_on_the_results": {"warnings": ["r²SCAN all but closes P's gap, so its edges are less sure.", "The joined cell has rearranged, moving an atom of P in P by 1.3 Å, and another search could end elsewhere."]}, "run_times": ["structure search with the learned potential PET-MAD and D3 (264 atoms): 1,040 s on 16 vCPUs (AMD EPYC).", "r²SCAN+rVV10 potentials and edges of a bulk crystal in our DFT code, 2 runs (4 to 8 atoms): 5 to 6 s each on 16 vCPUs (AMD EPYC).", "HSE06 band edges of a bulk crystal in our DFT code, 2 runs (4 to 8 atoms): 7 to 9 s each on 16 vCPUs (AMD EPYC).", "r²SCAN+rVV10 relaxation of a slab in our DFT code, 5 runs (120 to 264 atoms): 163 to 2,621 s each on 16 vCPUs (AMD EPYC).", "r²SCAN+rVV10 single point of a slab in our DFT code, 5 runs (120 to 264 atoms): 50 to 352 s each on 16 vCPUs (AMD EPYC)."]}